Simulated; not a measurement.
{"reaction": "RhCp(CO)2 + HCOOH → Rh(HCOO)(CO)2 + CpH", "what": "Protolysis in the gas: the HCOO of HCOOH takes the place of Cp on Rh, and that leaves with its H.", "abbreviations": {"CpH": "cyclopentadiene, C5H6", "Cp": "cyclopentadienyl, C5H5", "HCOO": "formate"}, "about": "One reaction of two uncharged molecules in the gas. The first is a precursor for atomic layer or chemical vapour deposition, a fragment of one or the product of its earlier exchanges, and the other a co-reactant, etchant, by-product or radical that it may meet. Such reactions run where doses overlap, and are only analogues of those on a surface. The reaction was listed by rule, so the same pair may react faster in another way, and its molecules may never have been made. Each is taken as a monomer, though some, such as BH3 and many of Al's, dimerise. Formulas show which atoms are joined, and no multiple bonds.", "method": {"program": "PySCF 2.15.1, in Gaussian basis sets with density fitting. Elements beyond Kr have scalar-relativistic core potentials, and lighter ones no relativity.", "search": "The learned potential OrbMol-v2 searched each molecule's shapes, conformers and spins. It sought the path from random guesses with the bonds half made, and by drawing the free molecules together, and followed each saddle down on both sides. Isomers of one complex are taken to interconvert freely.", "structures": "The lowest few forms of each molecule and the lowest path's saddles were relaxed in ωB97X-D3(BJ), in def2-TZVP with def2-SVP on C and H. So were that path's intermediates, and the reactants' complex and the deepest one where the potential binds them by over 34 kJ/mol, in one whole spin. That functional also gave the harmonic vibrations (by finite differences), the dipoles, the Mayer bond orders and the Hirshfeld charges, whose free atoms are spherical, spin-restricted Hartree–Fock ones.", "energies": "Single points on those structures in def2-TZVPD, with no counterpoise correction. ωB97M-V is the main method, and each molecule has the spin that is lowest in it. Open shells are unrestricted, and so is a singlet saddle, pair's complex or molecule with a partly filled d shell, where ωB97X-D3(BJ) finds that lower. Those states were tested for stability only in that functional, from which the others start. The d⁰ molecules of Cr, Ru and Os were tested too, unless a doubt says otherwise, but are taken as open shells only where all four functionals prefer that by 8 kJ/mol or more, since exact exchange favours it. Other singlet molecules are restricted and untested. r²SCAN has no exact exchange, and usually puts barriers too low. Spin–orbit coupling is left out, but for the levels of free O, OH and halogen atoms, which are from separate first-order PBE0 runs in our DFT code.", "CCSD(T)": "On restricted Hartree–Fock orbitals with a frozen core, in def2-TZVPP, plus MP2's change on going to def2-QZVPP. It isn't extrapolated to a complete basis. Transition metals' outer s and p shells, and the d shells of Ga to Br and In to I, are correlated in these valence bases with no counterpoise correction, which overbinds their saddles and complexes (by up to 26 kJ/mol, or 39%, in a few tests in MP2).", "thermal_terms": "Ideal gases at 1 bar, of rigid rotors with unscaled harmonic vibrations, each in one conformer. The entropy of modes under about 100 cm⁻¹ is damped by Grimme's formula. All the methods share these terms.", "rates": "Transition-state theory from the free reactants over each saddle, with Eckart's tunnelling. That is in series with their meeting, as hard spheres 5 Å across, and with the products' parting, by detailed balance with such a meeting (or for a single product, with its falling apart at kT/h). They're forward rates, in the limit of high pressure, with any complex in a steady state. An error of 10 kJ/mol changes one eightfold at 300 °C. The shared entropies' error can be tenfold too, and isn't in the spread."}, "known_errors": ["Against measurements on small molecules, ωB97M-V missed three of our five marks. Its reaction enthalpies are off by 7 kJ/mol on average (8%) in 27 cases with no transition metal, which passed, and by 20 (24%) in 14 with one, which missed. Its 16 rates of abstraction are off threefold on average, which passed. Its 12 other rates are off twentyfold, and their changes between like cases by 106%, which missed. The worst are its only two of transition metals: Ti(NMe2)4 with NH3 is ten million times too slow, for no known reason, and Fe(CO)4 with H2, which changes spin, 20,000 times too fast. Its 20 activation energies are off by 7 kJ/mol (42%), which missed. In that order CCSD(T), which lacks that Ti case, is off by 6%, 16%, elevenfold, eightfold and 21%. Four more cases have no calculated rate. Nearly all the rates are of silanes and germanes, and none is of Mo, W, Ru, Rh or Ir, nor of an exchange between centres, a silylation, an addition to an oxo or a transfer of O.", "In 47 random cases with a rate, most of them small, a separate search from other random starts gave one over ten times higher in 1 (2%), by 300,000 times, and over ten times lower in 2.", "DFT refines only the potential's lowest saddle for a stage, unless that fails. "], "molecules": {"RhCp(CO)2": {"spin": "singlet", "reacting_bonds": ["Rh–C 2.23 Å, order 0.39; summed over that group's 5 donor atoms, 1.68"], "charges_e": ["Rh +0.21"], "dipole_D": 2.34, "symmetry_number": 1}, "HCOOH": {"spin": "singlet", "reacting_bonds": ["H–O 0.97 Å, order 0.95"], "dipole_D": 1.52, "symmetry_number": 1}, "Rh(HCOO)(CO)2": {"spin": "singlet", "reacting_bonds": ["Rh–O 2.11 Å, order 0.42; summed over that group's 2 donor atoms, 0.84"], "charges_e": ["Rh +0.28"], "dipole_D": 0.24, "symmetry_number": 2}, "CpH": {"spin": "singlet", "reacting_bonds": ["H–C 1.11 Å, order 0.92"], "dipole_D": 0.49, "symmetry_number": 2}}, "reaction_enthalpy_at_298_K_kJ_mol": {"ωB97M-V": 64.5, "PW6B95-D3(BJ)": 70.4, "PBE0-D3(BJ)": 72.9, "r²SCAN-D4": 62.5, "CCSD(T)": 73.4, "range": "10.9 kJ/mol, 16% of their mean size", "signs": "agree"}, "of_which_zero_point_kJ_mol": -2.3, "reaction_entropy_at_298_K_J_mol_K": -7.0, "ωB97M-V_reaction_free_energy_at_1_bar_kJ_mol": {"100 °C": 66.9, "200 °C": 67.3, "300 °C": 67.7, "400 °C": 68.1}, "paths": [{"whole_spin": "singlet", "tries": 192, "path": "The lowest found. A lower one may exist.", "stages": [{"saddle_between": "the reactants' complex and the products' complex, by descents on the potential, whose saddle is like this one", "imaginary_mode_cm-1": "1511i", "enthalpy_over_the_free_reactants_at_298_K_kJ_mol": {"ωB97M-V": 94.8, "PW6B95-D3(BJ)": 97.7, "PBE0-D3(BJ)": 82.2, "r²SCAN-D4": 64.9, "range": "32.8 kJ/mol, 39% of their mean size", "signs": "agree"}, "of_which_zero_point_kJ_mol": -11.5, "entropy_at_298_K_J_mol_K": -177.3, "parting": ["Rh–C 2.35 Å, order 0.37; summed over that group's 5 donor atoms, 0.78", "H–O 1.23 Å, order 0.45"], "forming": ["Rh–O 2.11 Å, order 0.34", "H–C 1.42 Å, order 0.45"], "charge_on_the_first_reactants_atoms_e": 0.1, "structure_Å": "Rh 0.00 0.00 0.00; C -1.13 0.20 2.05; H -1.87 -0.61 1.97; C -1.21 1.47 1.44; H -1.95 1.78 0.70; C -0.32 2.36 2.13; H -0.13 3.40 1.86; C 0.27 1.66 3.17; H 1.02 2.06 3.86; C -0.14 0.28 3.12; H -0.18 -0.38 3.99; C -1.58 -0.68 -0.64; O -2.57 -1.10 -1.01; C 0.93 -0.67 -1.50; O 1.51 -1.08 -2.39; O 1.89 0.76 0.57; C 2.63 0.24 1.43; H 3.72 0.45 1.34; O 2.27 -0.50 2.39; H 1.09 -0.24 2.64"}], "lowest_complexes_found": [{"what": "the reactants' complex", "enthalpy_over_the_free_reactants_at_298_K_kJ_mol": {"ωB97M-V": -27.7, "PW6B95-D3(BJ)": -25.5, "PBE0-D3(BJ)": -28.9, "r²SCAN-D4": -30.1, "range": "4.6 kJ/mol, 16% of their mean size", "signs": "agree"}, "entropy_at_298_K_J_mol_K": -154.2, "parting": ["Rh–C 2.22 Å, order 0.43; summed over that group's 5 donor atoms, 1.80", "H–O 0.99 Å, order 0.91"], "forming": ["Rh–O 3.42 Å, order 0.00", "H–C 2.82 Å, order 0.00"], "charge_on_the_first_reactants_atoms_e": 0.08}]}], "rates": {"°C": [100, 200, 300, 400], "log10_rate_constant_cm3_per_molecule_and_s": {"ωB97M-V": [-28.3, -25.6, -23.8, -22.5], "PW6B95-D3(BJ)": [-28.8, -26.0, -24.1, -22.7], "PBE0-D3(BJ)": [-26.8, -24.4, -22.7, -21.6], "r²SCAN-D4": [-24.7, -22.7, -21.3, -20.3], "range": [4.1, 3.3, 2.8, 2.4]}, "ωB97M-V_log10_chance_per_collision": [-18.9, -16.3, -14.5, -13.2], "ωB97M-V_limited_at_300_°C_by": "a saddle", "ωB97M-V_tunnelling_factor_at_the_highest_saddle": [4.6, 2.5, 1.9, 1.6]}, "doubts": ["Some of these results are doubtful; see the notes after them."], "notes_on_the_results": {"doubts": ["On the potential the singlet saddle's descent towards the reactants stops in a strained form, about 78 kJ/mol over them. The way between the two wasn't sought, so the barrier may be higher."]}, "run_times": ["search over shapes, conformers and spins, with the learned potential OrbMol-v2, 4 runs (5 to 15 atoms): 20 to 73 s each on 4 vCPUs (AMD EPYC).", "ωB97X-D3(BJ) relaxations and vibrations, and single points in four functionals, in PySCF, 2 runs (9 to 15 atoms): 421 to 1,182 s each on 8 vCPUs (AMD EPYC).", "ωB97X-D3(BJ) relaxations and vibrations, and single points in four functionals, in PySCF, 2 runs (5 to 11 atoms): 63 to 154 s each on 4 vCPUs (AMD EPYC).", "search for a reaction's path, with the learned potential OrbMol-v2, 3 runs (20 atoms): 448 to 699 s each on 16 vCPUs (AMD EPYC, Intel Xeon).", "ωB97X-D3(BJ) saddle search and vibrations, and single points in four functionals, in PySCF (20 atoms): 1,510 s on 16 vCPUs (Intel Xeon).", "ωB97X-D3(BJ) relaxation of a complex, its vibrations, and single points in four functionals, in PySCF (20 atoms): 2,301 s on 16 vCPUs (Intel Xeon).", "CCSD(T) in a triple-zeta basis, and MP2 in that and a quadruple-zeta one, in PySCF (15 atoms): 4,717 s on 32 vCPUs (Intel Xeon).", "CCSD(T) in a triple-zeta basis, and MP2 in that and a quadruple-zeta one, in PySCF (5 atoms): 26 s on 4 vCPUs (AMD EPYC).", "CCSD(T) in a triple-zeta basis, and MP2 in that and a quadruple-zeta one, in PySCF (9 atoms): 1,103 s on 16 vCPUs (AMD EPYC).", "CCSD(T) in a triple-zeta basis, and MP2 in that and a quadruple-zeta one, in PySCF (11 atoms): 295 s on 8 vCPUs (AMD EPYC)."]}